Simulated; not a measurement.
{"series": "The 180° wall on (010), with the tetragonal pattern reversed and the polar layers in register, which is locally Pbca, moving so that the threefold oxygens pass through the cations' plane, into the next tetrahedron along c, in ZrO₂ with about 25% of its Zr replaced, in arrangement 1", "what_changes": "the guests", "about": "These values are gathered from the members' own records, and the series may have further members that aren't given here. A pair of members is compared in the methods that have both. The methods disagree on it if two put it in opposite orders, each by more than any stated margin, and it's otherwise too close to tell if one is within that margin. Signs are counted likewise. A percentage is null where the mean size is within the margin. Agreement between methods doesn't show that they're right.", "quantities": [{"quantity": "the wall's energy, in mJ/m²", "methods_and_checks": ["Plane-wave PAW DFT at 0 K in the DFT code. The structures are r²SCAN+rVV10's, and the other methods are single points on those, scaled to their own lattices. No directly measured wall energy was found to check these against."], "members": [{"member": "Ce", "r²SCAN+rVV10": 3.0, "r²SCAN": 14.0, "PBEsol": 11.0, "LDA": 8.0, "HSE06": 25.0}, {"member": "Ti", "r²SCAN+rVV10": 35.0, "r²SCAN": 57.0, "PBEsol": 24.0, "LDA": -1.0, "HSE06": 72.0}], "agreement": {"margin": 10.0, "all methods": {"on_each_member's_sign": {"agree": 0, "disagree": 0, "too_close_to_tell": 2}, "on_each_pair's_order": {"agree": 0, "disagree": 0, "too_close_to_tell": 1}}, "r²SCAN against r²SCAN+rVV10": {"on_each_member's_sign": {"agree": 1, "disagree": 0, "too_close_to_tell": 1}, "on_each_pair's_order": {"agree": 1, "disagree": 0}, "mean_difference": 16.5, "mean_absolute_difference_as_percent_of_the_mean_size": 86.8, "mean_absolute_difference_in_changes_between_members_as_percent_of_their_mean_size": 34.4}, "PBEsol against r²SCAN+rVV10": {"on_each_member's_sign": {"agree": 1, "disagree": 0, "too_close_to_tell": 1}, "on_each_pair's_order": {"agree": 1, "disagree": 0}, "mean_difference": -1.5, "mean_absolute_difference_as_percent_of_the_mean_size": 50.0, "mean_absolute_difference_in_changes_between_members_as_percent_of_their_mean_size": 59.4}, "LDA against r²SCAN+rVV10": {"on_each_member's_sign": {"agree": 0, "disagree": 0, "too_close_to_tell": 2}, "on_each_pair's_order": {"agree": 0, "disagree": 0, "too_close_to_tell": 1}, "mean_difference": -15.5, "mean_absolute_difference_as_percent_of_the_mean_size": 107.9, "mean_absolute_difference_in_changes_between_members_as_percent_of_their_mean_size": 128.1}, "HSE06 against r²SCAN+rVV10": {"on_each_member's_sign": {"agree": 1, "disagree": 0, "too_close_to_tell": 1}, "on_each_pair's_order": {"agree": 1, "disagree": 0}, "mean_difference": 29.5, "mean_absolute_difference_as_percent_of_the_mean_size": 155.3, "mean_absolute_difference_in_changes_between_members_as_percent_of_their_mean_size": 46.9}}}, {"quantity": "the mean barrier to one step of the wall, in mJ/m²", "methods_and_checks": ["Plane-wave PAW DFT at 0 K in the DFT code. The structures are r²SCAN+rVV10's, and the other methods are single points on those, scaled to their own lattices. These barriers are for a periodic cell, and none has been checked against a measurement. In AlN eight defects' effects on one changed by 100% of their mean size, on average, in a cell of twice the area."], "members": [{"member": "Ce", "r²SCAN+rVV10": 312.0, "r²SCAN": 317.0, "PBEsol": 311.0, "LDA": 343.0, "HSE06": 339.0}, {"member": "Ti", "r²SCAN+rVV10": 214.0, "r²SCAN": 245.0, "PBEsol": 197.0, "LDA": 180.0, "HSE06": 292.0}], "agreement": {"margin": 10.0, "all methods": {"on_each_member's_sign": {"agree": 2, "disagree": 0}, "on_each_pair's_order": {"agree": 1, "disagree": 0}}, "r²SCAN against r²SCAN+rVV10": {"on_each_member's_sign": {"agree": 2, "disagree": 0}, "on_each_pair's_order": {"agree": 1, "disagree": 0}, "mean_difference": 18.0, "mean_absolute_difference_as_percent_of_the_mean_size": 6.8, "mean_absolute_difference_in_changes_between_members_as_percent_of_their_mean_size": 26.5}, "PBEsol against r²SCAN+rVV10": {"on_each_member's_sign": {"agree": 2, "disagree": 0}, "on_each_pair's_order": {"agree": 1, "disagree": 0}, "mean_difference": -9.0, "mean_absolute_difference_as_percent_of_the_mean_size": 3.4, "mean_absolute_difference_in_changes_between_members_as_percent_of_their_mean_size": 16.3}, "LDA against r²SCAN+rVV10": {"on_each_member's_sign": {"agree": 2, "disagree": 0}, "on_each_pair's_order": {"agree": 1, "disagree": 0}, "mean_difference": -1.5, "mean_absolute_difference_as_percent_of_the_mean_size": 12.4, "mean_absolute_difference_in_changes_between_members_as_percent_of_their_mean_size": 66.3}, "HSE06 against r²SCAN+rVV10": {"on_each_member's_sign": {"agree": 2, "disagree": 0}, "on_each_pair's_order": {"agree": 1, "disagree": 0}, "mean_difference": 52.5, "mean_absolute_difference_as_percent_of_the_mean_size": 20.0, "mean_absolute_difference_in_changes_between_members_as_percent_of_their_mean_size": 52.0}}}]}